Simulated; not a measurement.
{"formula": "Sr2CuIn7", "space_group": "P-4m2", "property": "Bader charges", "method": {"name": "r²SCAN, with Bader's analysis of the density", "program": "our DFT code", "known_error": "In our tests on over 100 crystals, our DFT code's and VASP's mean charges of an element differed by 0.01 e in the median, and by about 0.3 e at most, in perchlorates, where our DFT code's match a calculation with all the electrons."}, "notes": ["Sites are numbered by element in the order of the structure's list, and are given only where an element's atoms differ by 0.05 e or more.", "A Bader charge is not an oxidation state: in a salt it's usually smaller, and in an alloy it also counts how the atoms share the space.", "Our own script averages the atoms' charges, and gives any maximum of the density on a bond between two like atoms of a non-metal or metalloid to those atoms.", "Electrons between the atoms, as in an electride, count as an atom's unless the density has a maximum there."], "values": {"mean_charges_e": {"Sr": 1.4, "Cu": -0.37, "In": -0.35}, "charges_of_unlike_sites_e": {"In1": -0.17, "In2": -0.17, "In3": -0.18, "In4": -0.5, "In5": -0.45}, "mean_basin_volumes_Å3": {"Sr": 22.0, "Cu": 21.6, "In": 29.4}}, "structure": {"cell": {"a": 4.701, "c": 12.281}, "sites": [["Sr", "2g", 0, 0.5, 0.2359], ["Cu", "1a", 0, 0, 0], ["In", "1b", 0.5, 0.5, 0], ["In", "1c", 0.5, 0.5, 0.5], ["In", "1d", 0, 0, 0.5], ["In", "2g", 0, 0.5, 0.6458], ["In", "2g", 0, 0.5, 0.8747]], "relaxed_in": "r²SCAN", "starting_structure": "a guess, made by putting other elements into a known structure and scaling its cell"}, "ground_state": {"method": "r²SCAN", "program": "our DFT code", "energy_above_hull_meV_per_atom": 51, "magnetic_order": "none"}, "run_times": {"this_property": ["Our DFT code, r²SCAN single point with Bader charges (10 atoms, 324 k-points): 35 s on 4 vCPUs (AMD EPYC)."]}}